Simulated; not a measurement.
{"title": "Diffusion of V through Ni₂Si, as an interstitial", "series": ["Guests in Ni₂Si, between the sites", "V in silicides, between the sites"], "method": "Plane-wave PAW DFT in our DFT code, in a neutral periodic cell of the ideal crystal, of fixed size, at 0 K, with no zero-point energy or spin–orbit coupling. The learned potential PET-OMat-S 1.0 proposed starting structures, and gives none of the values. r²SCAN relaxed them with quicker settings: a 2×2×2 k-mesh, a smearing of 0.2 eV, coarser grids, larger cores for a host's late metals, and plane waves that fade out around 390 eV. r²SCAN's energies are single points at those structures, on a 7×7×6 mesh (interpolated from a coarser one) with that cutoff at 510 eV and a search for lower electronic and magnetic states, and are extrapolated from a smearing of 0.1 eV to none. PBEsol, RPBE and optB86b-vdW gave single points on the coarse mesh, with spin only where r²SCAN has moments and with those structures stretched to each one's own lattice, and take r²SCAN's correction for the mesh.", "search": "The potential found 30 forms and tried 121 paths between them. r²SCAN then made 33 relaxations, screened the saddles that could matter by single points, and made 17 climbing-image elastic bands, from bent starts. No saddle's vibrations were calculated. The search lets the guest push out a host atom that stays near, but adds no other defect to the ideal crystal. This is diffusion through the perfect lattice, while in a real film grain boundaries are often much faster.", "definitions": "The migration barrier is the highest saddle of the lowest path found on which the guest can travel without end, over the defect's lowest form. The highest saddle over the guest's own element is the solution energy plus the barrier. The guest comes from body-centred cubic V. A relaxation volume is by how much the defect would swell the crystal at a fixed shape (which the bulk modulus also assumes), and directions are on the conventional cell's three axes.", "known_errors": "Interstitials' barriers in compounds haven't been checked against measurements. In tests, a final mesh 1.6 times as dense moved 9 barriers by 0.01 eV on average (0.4% of their size, and 0.03 eV at most), and 21 vacancies' formation energies by 0.03 eV on average (1.4% of their size, and 0.13 eV at most). Cells of twice the size moved 14 barriers by 0.09 eV on average (3.0% of their size, and 0.39 eV at most), and 12 vacancies' formation energies by 0.07 eV on average (2.3% of their size, and 0.29 eV at most). VASP in our DFT code's place moved 7 barriers by 0.01 eV on average (0.3% of their size, and 0.02 eV at most), and 4 vacancies' formation energies by 0.01 eV on average (0.3% of their size, and 0.02 eV at most). The search can miss a lower path or form. Of 53 routes that a test searched again, twice as hard and with other potentials, 4 ended with a saddle or a resting form over 0.1 eV lower, and 2 with one that much higher, by up to 23% of the barrier. ", "host": {"name": "Ni₂Si", "structure": "Co₂Si type", "space_group": "Pnma (62)", "r²SCAN lattice constants, Å": [4.93, 3.698, 7.01], "r²SCAN bulk modulus, GPa": 219, "supercell": "96 sites, at least 10.19 Å from their images", "formation energy, eV per atom": {"r²SCAN": -0.53, "PBEsol": -0.62, "RPBE": -0.51, "optB86b-vdW": -0.54}, "r²SCAN mean Bader charges, e": {"Ni": -0.28, "Si": 0.56}, "r²SCAN chemical potentials, in eV from the pure elements'": {"Ni-rich": {"Ni": 0.0, "Si": -1.58}, "Si-rich": {"Ni": -0.79, "Si": 0.0}}}, "values": {"migration barrier, eV": {"r²SCAN": 1.28, "PBEsol": 1.16, "RPBE": 1.09, "optB86b-vdW": 1.08}, "solution energy, eV": {"r²SCAN": 3.35, "PBEsol": 3.57, "RPBE": 3.07, "optB86b-vdW": 3.29}, "highest saddle over the guest's own element, eV": {"r²SCAN": 4.64, "PBEsol": 4.73, "RPBE": 4.16, "optB86b-vdW": 4.38}, "directions": "That barrier is for travel along [0 1 0] or any equivalent.", "migration barrier in all three dimensions, eV": {"r²SCAN": 1.66, "PBEsol": 1.49, "RPBE": 1.43, "optB86b-vdW": 1.4}, "agreement": "r²SCAN, PBEsol, RPBE and optB86b-vdW put the migration barrier from 1.08 to 1.28 eV, a spread of 16% of r²SCAN's value."}, "rates": {"about": "Each is log₁₀ of a rate in s⁻¹, as ν exp(−E/kT) with that functional's energy. ν is 4.6 THz, the frequency in a sine-shaped well of the limiting hop's r²SCAN height, length and mass. That leaves out the entropy and the number of equivalent hops, which can add two or more decades, and an error of 0.1 eV is 0.75 decades at 400 °C.", "one interstitial's passages over the highest saddle": {"100 °C": {"r²SCAN": -4.6, "PBEsol": -3.0, "RPBE": -2.0, "optB86b-vdW": -2.0}, "400 °C": {"r²SCAN": 3.1, "PBEsol": 4.0, "RPBE": 4.5, "optB86b-vdW": 4.5}, "800 °C": {"r²SCAN": 6.6, "PBEsol": 7.2, "RPBE": 7.6, "optB86b-vdW": 7.6}}}, "the lowest form, in r²SCAN": {"form": "The guest is on a site of Ni, 0.15 Å from its centre. Empty or shared site: Ni (3.3 Å from the guest). An atom of Ni (2.6 Å from the guest) lies off the sites, 2.06 Å from an atom of Si. An atom of Ni (3.9 Å from the guest) lies off the sites, 2.05 Å from an atom of Si.", "guest's nearest atoms' distances, Å": {"Si": [2.46, 2.49, 2.59, 2.6, 2.61], "Ni": [2.59, 2.61, 2.62, 2.65, 2.65, 2.66, 2.7, 2.72, 2.8, 3.14]}, "guest's Bader charge, e": 1.1, "guest's Bader volume, Å³": 9.4, "guest's moment, μB": 1.5, "relaxation volume, Å³": 22.5, "atoms around the guest (x y z from it, Å)": "Si 1.50 1.90 0.46; Si 1.48 -1.90 0.63; Si -1.25 1.82 -1.35; Ni -2.50 -0.02 -0.69; Si -1.24 -1.89 -1.29; Ni -0.67 -0.05 -2.53; Si -1.34 0.18 2.24; Ni -1.58 -1.84 0.99; Ni 0.46 -0.80 2.48; Ni -1.59 1.92 0.90; Ni 2.52 -0.03 -0.84; Ni 1.03 -1.85 -1.68; Ni 1.03 1.79 -1.78; Ni 2.28 0.13 1.61; Ni 0.43 1.75 2.57; Si 1.55 -0.04 -3.02"}, "the highest saddle, in r²SCAN": {"on a hop in which": "the guest moves 1.18 Å and an atom of Ni moves 1.15 Å", "guest's nearest atoms' distances, Å": {"Ni": [2.13, 2.19, 2.31, 2.67, 2.71, 2.75], "Si": [2.23, 2.44, 2.56]}, "guest's Bader charge, e": 0.95, "guest's Bader volume, Å³": 9.1, "guest's moment, μB": 0.0, "relaxation volume, Å³": 22.9, "atoms around the guest (x y z from it, Å)": "Ni 1.97 -0.68 0.45; Ni -0.84 1.61 1.22; Si -1.99 -0.97 -0.25; Ni -0.07 1.59 -1.68; Si 1.15 -0.50 -2.09; Si 1.59 1.32 1.51; Ni 0.40 -0.54 2.59; Ni -0.68 -2.40 1.04; Ni -0.11 -2.36 -1.40; Ni -1.41 -0.46 -2.42; Ni 2.38 1.28 -0.89; Ni -2.46 1.28 -0.75; Ni -2.07 -0.49 2.04; Ni 0.97 3.12 0.24; Si 1.57 -2.46 1.57; Si -1.31 3.23 -0.25"}, "path": {"about": "Energies here are r²SCAN's with the quicker settings, over form A, which is the lowest with the final ones. These hops can be repeated without end, and each round advances the guest by 3.7 Å along [0 1 0] on average.", "forms": {"A": {"energy, eV": 0.0, "form": "The guest is on a site of Ni, 0.15 Å from its centre. Empty or shared site: Ni (3.3 Å from the guest). An atom of Ni (2.6 Å from the guest) lies off the sites, 2.06 Å from an atom of Si. An atom of Ni (3.9 Å from the guest) lies off the sites, 2.05 Å from an atom of Si."}, "B": {"energy, eV": 0.32, "form": "The guest is on a site of Ni, 0.38 Å from its centre. Empty or shared site: Ni (2.9 Å from the guest). An atom of Ni (2.1 Å from the guest) lies off the sites, 2.05 Å from an atom of Si. An atom of Ni (3.5 Å from the guest) lies off the sites, 2.1 Å from an atom of Si."}, "C": {"energy, eV": 1.08, "form": "The guest lies off the sites, 1.47 Å from the nearest."}, "D": {"energy, eV": 0.63, "form": "The guest is on a site of Ni, 0.54 Å from its centre. Empty or shared site: Ni (3.1 Å from the guest). An atom of Ni (2.2 Å from the guest) lies off the sites, 2.08 Å from an atom of Si. An atom of Ni (3.8 Å from the guest) lies off the sites, 2.15 Å from an atom of Ni."}}, "hops": [{"from": "A", "to": "B", "in which": "an atom of Ni moves 1.23 Å", "top, eV": 0.48}, {"from": "B", "to": "C", "in which": "an atom of Ni moves 1.25 Å and the guest moves 1.18 Å", "top, eV": 1.13}, {"from": "C", "to": "D", "in which": "the guest moves 1.18 Å and an atom of Ni moves 1.15 Å", "top, eV": 1.29}, {"from": "D", "to": "C", "in which": "the guest moves 1.18 Å and an atom of Ni moves 1.15 Å", "top, eV": 1.29}, {"from": "C", "to": "B", "in which": "an atom of Ni moves 1.25 Å and the guest moves 1.18 Å", "top, eV": 1.13}, {"from": "B", "to": "A", "in which": "an atom of Ni moves 1.23 Å", "top, eV": 0.48}]}, "run_times": ["r²SCAN relaxation of the perfect supercell, in our DFT code (96 atoms): 31 s on 16 vCPUs (AMD EPYC).", "r²SCAN single points at the full cutoff, on the fine mesh with a search for lower electronic states, and on the coarse mesh, in our DFT code, 8 runs (96 to 97 atoms): 29 to 47 s each on one H100.", "single points in PBEsol, RPBE, optB86b-vdW, in our DFT code, 2 runs (96 to 97 atoms): 16 to 68 s each on one H100.", "relaxations of a reference crystal or molecule in each functional, in our DFT code, 8 runs (1 to 12 atoms): 6 to 52 s each on 8 vCPUs (AMD EPYC).", "a search for forms and paths with the learned potential PET-OMat-S 1.0, which only proposes structures (97 atoms): 1,399 s on 8 vCPUs (AMD EPYC).", "a stretch of the search for the lowest path, which is many r²SCAN relaxations and elastic bands, in our DFT code (97 atoms): 1,288 s on one H100."]}